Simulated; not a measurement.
{"film": "amorphous In–Ga–Zn oxide (In:Ga:Zn = 3:1:1)", "defect": "an added N₂ molecule", "method": "Plane-wave PAW DFT in our DFT code, at the one k-point (¼, ¼, ¼) and at the film's own fixed lattice. r²SCAN found the structures, with the middle of a smooth cutoff at 330 eV in the searches and then at 540 eV. HSE06, DD-PBE0 and HISS are single points at those structures, at 510 eV. DD-PBE0 has 1/ε∞ = 0.26 of exact exchange, by the film's calculated ε∞, and HISS is a double range-separated hybrid. An even number of electrons was relaxed without spin, and then tested for a lower magnetic state in r²SCAN, but not in the hybrids. \"HSE06, relaxed\" is no single point, but has each structure converged again in HSE06. At each charge DFT relaxed starting structures about the site. Where a first round of those gave a form of the wanted sort, with an even number of electrons, a learned potential proposed more. The lowest form of that sort was taken, which needn't be the lowest in the cell. Where hops were searched, it then settled, step by step, into any lower minimum that it reaches with its charge kept, either over less than 0.2 eV or, if that minimum is no hop away, by a way no higher than its lowest hop. The film wasn't annealed about it. Only whole, neutral N₂ was searched. The first starts lay within about 3.5 Å of the chosen O, and were followed wherever they relaxed to. No dispersion correction was added, which would lower a molecule's energy in the film. Its turning and rattling are treated as harmonic vibrations, which is crude in a wide void. A formation energy counts from the free molecule at rest. A site that has no such form, as one that traps nothing, has no value. Two sites that lead to one form count once. Each quantity is over the sites that have it in all the methods shown, if there are at least four, and a method that lacks over a fifth of its sites isn't shown. Any groups are by the metals about the defect's anion, or for a level or a filling about the O that was taken out.", "film's_making": "The film is modelled by 8 cubic, periodic and stoichiometric cells of 168 atoms, with no surface and no hydrogen of their own. A learned potential cooled each from a melt, at 10 K/ps from 1,900 to 700 K, at no pressure. r²SCAN relaxed the cells to zero pressure, though a cube keeps a shear stress of about 1 GPa, and aged them: it put a vacancy (neutral, and +2) or a proton at each O, or a hydride beside each metal atom, relaxed, undid that and relaxed again, and kept any form that was over 0.04 eV lower with no O–O or metal–metal bond. A wider search can still find lower ones. A sputtered or ALD film isn't made so, and its structure may differ.", "known_errors": {"levels": "At 30 sites of ten such defects in three compositions, r²SCAN's search was repeated with up to twice the starts and other random shakes. Of their 55 forms, 51 kept their energy within 0.05 eV. The other four differed by 0.3 to 0.5 eV (20 to 35% of r²SCAN's mean gap), two each way, so a search can miss a lower form. In cells four times as large, relaxed again in r²SCAN at the lower cutoff and with no new search, 55 formation energies moved by 0.13 eV, and 39 levels by 0.12 (root mean squares; both about 9% of that gap). Those of charged added O, of two holes and of two trapped electrons moved by up to 0.5. At the same structures, 16 r²SCAN levels differed in VASP by 0.04 eV, and 47 formation energies by 0.08 (root mean squares; 3 and 6% of that gap)."}, "lab_check": {"levels": "No energy or level of this defect in an amorphous film was compared with a measurement, so those and their trends with composition are unchecked."}, "density_g/cm³": 6.27, "sites": "8 in 8 cells, each an O that was chosen beside its cell's widest void", "of_which_had_their_hops_searched,_and_so_could_settle_lower": 8, "mean_gap_eV": {"r²SCAN": 1.16, "HSE06": 2.22, "DD-PBE0": 3.0, "HISS": 3.12, "HSE06, relaxed": 2.3}, "the formation energy at charge 0, in eV": {"sites": 8, "mean": {"r²SCAN": 0.85, "HSE06": 1.22, "DD-PBE0": 1.19, "HISS": 1.07, "HSE06, relaxed": 1.21}, "standard_deviation": {"r²SCAN": 0.41, "HSE06": 0.44, "DD-PBE0": 0.44, "HISS": 0.45, "HSE06, relaxed": 0.44}, "least": {"r²SCAN": 0.1, "HSE06": 0.4, "DD-PBE0": 0.38, "HISS": 0.25, "HSE06, relaxed": 0.4}, "most": {"r²SCAN": 1.34, "HSE06": 1.71, "DD-PBE0": 1.68, "HISS": 1.56, "HSE06, relaxed": 1.7}}}